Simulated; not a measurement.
{"formula": "Ba2PtP3", "space_group": "P2_1/c", "property": "orbital make-up of the electronic states", "method": {"name": "r²SCAN+rVV10, with Löwdin's projections of the states", "program": "our DFT code", "known_error": "In our tests on 61 crystals, our DFT code and VASP agreed within 0.05 eV on a centre and 1 point on a share nine times in ten, but another choice of orbitals often changes a share by 10 to 60% of itself, and typically moves a centre by 0.1 eV, or by 0.3 for an early metal's d and 0.7 for a metal's p."}, "notes": ["Our DFT code projects the states on free atoms' orbitals, made orthogonal by Löwdin's method, and our own script averages over energy, so counts and shares are approximate.", "A shell's centre is the mean energy of the middle 80% of its filled states, over all its element's atoms, and its marks are the means around their 10% and 90% points. Its count includes its share of the bonds, so a formally empty shell has one too.", "Energies are from the Fermi level, and states are counted down to −12 eV, or −17 for Ba 5p and P 3p. A shell may have gaps between its marks, so its centre is a mean and needn't be a level. Weight in a distant band can pull a mark far out, and the centre too.", "Densities of states are of both spins, and are converged to about 5%, except beside narrow peaks and in dips. Those at the Fermi level are averaged over about 0.1 eV, so beside a steep edge they take in its tail.", "The rest of the states lies in shells that aren't named, such as most elements' outer s, or in no orbital, as between the atoms. Most metals' empty p shells aren't projected on, so their neighbours' counts and shares take in part of that weight.", "The empty d shell of Ba is projected on for the shares, and not for the counts.", "The d shell of Ba is wide enough to take in part of the neighbours' states, so its weight at the Fermi level can be too high.", "These states are calculated without spin–orbit coupling, which would split Ba 5p and Pt 5d."], "structure": {"cell": {"a": 6.476, "b": 7.157, "c": 12.878, "beta": 91.15}, "sites": [["Ba", "4e", 0.1202, 0.2459, 0.1631], ["Ba", "4e", 0.3314, 0.7481, 0.5601], ["Pt", "4e", 0.3843, 0.6031, 0.3067], ["P", "4e", 0.1862, 0.1064, 0.9036], ["P", "4e", 0.19, 0.0903, 0.404], ["P", "4e", 0.4064, 0.5752, 0.8036]], "relaxed_in": "r²SCAN+rVV10", "starting_structure": "a guess, made by putting other elements into another crystal's structure, and relaxing or resizing it with learned potentials"}, "values": {"filled_shells": {"Ba 5p": {"electrons_per_atom": 6.0, "centre_eV": -13.58, "lower_mark_eV": -14.2, "upper_mark_eV": -12.5}, "Pt 5d": {"electrons_per_atom": 9.1, "centre_eV": -3.59, "lower_mark_eV": -5.7, "upper_mark_eV": -1.7}, "P 3p": {"electrons_per_atom": 4.0, "centre_eV": -3.59, "lower_mark_eV": -8.3, "upper_mark_eV": -0.8}}, "states_at_the_fermi_level_per_eV_per_atom": 0.43, "mean_states_per_eV_per_atom_in_ranges_from_the_fermi_level": {"−1.5 to 0 eV": 0.4, "−0.3 to 0 eV": 0.37, "0 to 0.3 eV": 0.42, "0 to 1.5 eV": 0.27}, "shares_at_the_fermi_level_percent": {"P 3p": 52, "Ba 5d": 24, "Pt 5d": 16, "the rest": 8}, "states_at_the_fermi_level_per_eV_per_atom_of_its_element": {"Ba 5d": 0.31, "Pt 5d": 0.41, "P 3p": 0.44}}, "ground_state": {"method": "r²SCAN+rVV10", "program": "our DFT code", "energy_above_hull_meV_per_atom": 13, "magnetic_order": "none"}, "notes_on_the_results": {"notes": ["Within 1.5 eV of the Fermi level the density of states, per eV and atom and averaged over about 0.1 eV, is highest (0.49) at +1.45 eV. Within 1.5 eV of the Fermi level it is lowest (0.015) at +0.80 eV."]}, "run_times": {"this_property": ["Our DFT code, r²SCAN+rVV10 single point with density of states, 2 runs (24 atoms, 90 k-points, 450-point k-mesh for the density of states): 93 s to 1.8 min each on 16 vCPUs (AMD EPYC).", "Of these, the runs added for the analysis of the shells (methods run: r²SCAN+rVV10) used 25 vCPU-minutes.", "Of these, the runs added for the analysis of the Fermi level (methods run: r²SCAN+rVV10) used 29 vCPU-minutes.", "A calculation may also rest on runs that weren't added for it."]}}